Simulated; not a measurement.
{"film": "amorphous In–Zn oxide (In:Zn = 5:1)", "defect": "one H in an oxygen vacancy", "series": "Single H atoms in oxygen vacancies in amorphous In–Zn oxide (In:Zn = 5:1), from site to site", "method": "Plane-wave PAW DFT in our DFT code, at the one k-point (¼, ¼, ¼) and at the film's own fixed lattice. r²SCAN found the structures, with the middle of a smooth cutoff at 330 eV in the searches and then at 540 eV. HSE06, DD-PBE0 and HISS are single points at those structures, at 510 eV. DD-PBE0 has 1/ε∞ = 0.244 of exact exchange, by the film's calculated ε∞, and HISS is a double range-separated hybrid. An even number of electrons was relaxed without spin, and then tested for a lower magnetic state in r²SCAN, but in the hybrids only at saddles with a narrow gap. \"HSE06, relaxed\" is no single point, but has each structure converged again in HSE06. At each charge DFT relaxed starting structures about the site, and for a full shell that stayed there a learned potential proposed more. The lowest form at the site was taken, which needn't be the lowest in the cell. Where hops were searched, it then settled, step by step, into any lower minimum that it reaches with its electrons kept, either over less than 0.2 eV or, if that minimum is no hop away, by a way no higher than its lowest hop. Values are for the settled form unless they say otherwise. Only forms with the H on metal were searched, and a hydroxyl beside trapped electrons may lie lower. Further electrons count as the defect's if a metal within 4.2 Å of the H has a good share of them, so their trap may be a new bond beside it. Some starts at −1 moved metals or an O by 1 to 3 Å to make room for one, and how fast such a form arises is unknown. The learned potential followed up only the first round of those starts, and only where that gave a new or lower form. A hop moves an O or H by over 1.5 Å to another site, or changes what an H is bonded to. It keeps any trapped electrons at every minimum and saddle on its way, and in r²SCAN has a barrier back of at least 0.15 eV. Its barrier is r²SCAN's highest saddle over the start, with no zero-point energy or correction for images. Where it has several, those within 0.1 eV of that one were tested too, and some lower ones, as where its prefactor is large. Its rate adds the waiting time over any of them that lengthens the wait by a quarter or more in some method. An untested one may still be the slowest. A rate is along that one way, and counts no time in any minimum but the start. A hop's end may fall further. A single hop may be undone, so these aren't the activation energies of diffusion. Climbing-image nudged elastic bands (NEBs) ran towards the likeliest neighbouring minima. A saddle was sought at each hump, and any that converged was relaxed down both sides, until saddles, or NEBs with no hump, joined the two ends, or a few rounds had run. The lowest hops found are given, with each sort of end in turn. Rates are from harmonic transition-state theory with quantum modes and no thermal expansion, times Skodje and Truhlar's tunnelling factor for a parabolic barrier. A prefactor is one saddle's rate divided by exp(−barrier/kT), so it includes the zero-point energy, which the barrier leaves out. Every method's rate has r²SCAN's prefactor, in which any other mode within 15 cm⁻¹ of zero counts as 15. The modes are the whole cell's, at the lower cutoff. Structures and charges are r²SCAN's. In, Ga and Zn count as bonded to O within 2.65, 2.35 and 2.5 Å, and to H within 2.45, 2.2 and 2.25. A bond to O is broken or made if it passes that by 0.15 Å on both sides. Coordinates are in Å from the O, the vacant site, the H or the middle of two H.", "film's_making": "The film is modelled by 7 cubic, periodic and stoichiometric cells of 174 atoms, with no surface and no hydrogen of their own. A learned potential cooled each from a melt, at 30 K/ps from 1,900 to 700 K, at no pressure. Most compositions were cooled more slowly, but those like this one then tend to crystallise. 1 more of this film's cells was dropped for beginning to crystallise. r²SCAN relaxed the cells to zero pressure, though a cube keeps a shear stress of about 1 GPa, and aged them: it put a vacancy (neutral, and +2) or a proton at each O, or a hydride beside each metal atom, relaxed, undid that and relaxed again, and kept any form that was over 0.04 eV lower with no O–O or metal–metal bond. A wider search can still find lower ones. A sputtered or ALD film isn't made so, and its structure may differ.", "known_errors": "At 34 sites r²SCAN's search was repeated with twice the effort and another seed. Of their 50 lowest barriers, 37 stayed within 0.05 eV. The rest moved by a median of 24%, and three several-fold, mostly as the defect began in another form. At the full cutoff and with opposite finite differences, 12 hops' r²SCAN prefactors moved by 0.08 of a decade (root mean square; 20%), but the harmonic approximation itself wasn't tested. Converged again in cells eight times as large, in r²SCAN at the lower cutoff, 61 barriers moved by 0.10 eV (root mean square; 12% of their mean), and most where the defect rearranges the film widely. Nine more had saddles whose filled level lay over r²SCAN's conduction edge or within 0.3 eV of it, and at least four of those ionised. Even with their electrons kept at the defect, the nine fell by 25% on average (17% in HSE06 at those structures), and two by over 75%. At the same structures, 31 r²SCAN barriers differed in VASP by 0.05 eV (root mean square; 6%). Against the RPA at the same structures, 36 barriers of defects with H were on average 12% lower in r²SCAN, and 7 to 8% in HSE06 and DD-PBE0, while HISS's scattered by 12%. For 24 of bare vacancies, the root mean square difference was 5% in HSE06 and DD-PBE0, 10% in r²SCAN and 14% in HISS.", "lab_check": "We found no measured barrier or rate that is known to be this defect's, so these values are unchecked. Models of films' anneals and transistors' drift that were built on like calculations have missed their tests against measurements.", "cell": {"atoms": "In60 Zn12 O102", "side_Å": 13.24, "film's_density_g/cm³": 6.63}, "site": "cell 5, site 143 (In2Zn2), an O that was chosen at random, apart from its cell's others", "charges": [{"charge": "+1", "start": {"vacant_O_site_in_the_perfect_film": {"its_metals_(and_how_many_O_each_has)": "Zn at 1.97 Å (4 O), Zn at 2.01 Å (4 O), In at 2.16 Å (5 O), In at 2.18 Å (6 O)", "Bader_charge_e": -1.29, "electron's_potential_energy_over_the_mean_at_O_eV": -0.07}, "hydrogen_is": "H on metal", "hydrogen": [{"nearest_O_Å": 2.692, "its_metals": "Zn at 1.73 Å (3 O), In at 2.13 Å (5 O), In at 2.28 Å (4 O)", "Bader_charge_e": -0.5}]}, "search": "36 relaxations at neighbouring places, 11 NEBs and 17 saddles", "ionising": "It can give electrons to the conduction band, as it becomes a hydroxyl. In r²SCAN the lowest such way found has its top 0.92 eV over the start. That is only an upper bound, and has no rate, since the band lies well over its true edge at this k-point. That way is lower than any hop that was found at this charge, so in r²SCAN it would probably ionise first.", "hops": [{"hop": "from H on metal to a hydroxyl", "saddles_on_the_way": 1, "H_moves_Å": [3.83], "film's_change": {"furthest_move": "O by 0.77 Å", "move_over_0.5_Å": "1 O", "bonds_made": "1 Zn–O"}, "saddle": {"its_unstable_mode_moves_most": "H", "hydrogen": [{"nearest_O_Å": 1.462, "its_metals": "In at 1.78 Å (3 O), In at 2.29 Å (5 O)", "Bader_charge_e": -0.03}], "atoms_within_3.5_Å_of_the_moving_H_xyz": "H 0.00 0.00 0.00; O 0.33 -1.42 -0.05; In -0.76 0.43 1.55; In 1.86 -0.46 -1.25; O -1.63 -0.20 -1.95; In -1.13 -2.25 -1.49; O 1.06 1.23 -2.57; O -1.56 -1.41 2.23; O 0.84 -1.52 -2.68; In 1.71 -2.58 1.20; O 0.34 0.61 3.27; In -2.94 1.22 -1.06; O -2.92 1.11 1.25; Zn 2.50 2.19 0.87; Zn 0.13 2.78 -2.09; O 3.26 0.97 -0.74", "imaginary_wavenumber_cm⁻¹": 1290}, "end": {"hydrogen_is": "a hydroxyl", "hydrogen": [{"nearest_O_Å": 1.013, "next_O_Å": 1.52, "between_those_O_Å": 2.45, "nearest_O's_metals": "In at 2.13 Å (6 O), In at 2.23 Å (5 O), In at 2.54 Å (4 O)", "Bader_charge_e": 0.63}], "trapped_electrons": {"of_the_highest_filled_level": "In with 4 O has 19% (and gains 0.66 e), In with 4 O has 14% (and gains 0.44 e)", "closest_of_those_metals": "In–In at 2.90 Å, against 3.30 in the perfect film"}}, "end_over_the_start_eV": {"r²SCAN": -0.13, "HSE06": -0.24, "DD-PBE0": -0.23, "HISS": -0.1, "HSE06, relaxed": -0.23}, "barrier_eV": {"r²SCAN": 1.99, "HSE06": 2.15, "DD-PBE0": 2.15, "HISS": 2.51, "HSE06, relaxed": 2.16}, "barrier's_range_across_methods": {"eV": 0.52, "percent_of_their_mean": 24}, "zero-point_change_eV": -0.08, "rates": {"100 °C": {"prefactor_THz": 410.0, "log10_of_the_rate_per_second": {"r²SCAN": -12.2, "HSE06": -14.4, "DD-PBE0": -14.5, "HISS": -19.3, "HSE06, relaxed": -14.5}, "range_in_decades": 7.0, "H's_rate_over_D's": 3.3}, "250 °C": {"prefactor_THz": 140.0, "log10_of_the_rate_per_second": {"r²SCAN": -5.0, "HSE06": -6.5, "DD-PBE0": -6.6, "HISS": -10.0, "HSE06, relaxed": -6.6}, "range_in_decades": 5.0, "H's_rate_over_D's": 1.9}, "400 °C": {"prefactor_THz": 97.0, "log10_of_the_rate_per_second": {"r²SCAN": -0.9, "HSE06": -2.1, "DD-PBE0": -2.1, "HISS": -4.8, "HSE06, relaxed": -2.2}, "range_in_decades": 3.9, "H's_rate_over_D's": 1.7}}}]}], "note_on_the_runs": "A run of rough relaxations has up to four, with the time of all and the steps of the longest.", "run_times": ["rough r²SCAN relaxations of a search, in our DFT code, 9 runs (174 atoms): 444 to 980 s each on 8 vCPUs (AMD EPYC).", "rough r²SCAN bands, with their saddles and descents, in our DFT code, 11 runs (174 atoms): 349 to 3,457 s each on 8 vCPUs (AMD EPYC).", "r²SCAN saddle search and single point, in our DFT code, 2 runs (174 atoms): 333 to 347 s each on 8 vCPUs (AMD EPYC).", "single points in HSE06, DD-PBE0, HISS, with the search for lower states, in our DFT code, 2 runs (174 atoms): 41 to 103 s each on one H200.", "HSE06 saddle search and single point, in our DFT code (174 atoms): 35 s on one H200.", "r²SCAN relaxation and single point, in our DFT code (174 atoms): 418 s on 8 vCPUs (AMD EPYC).", "HSE06 relaxation and single point, in our DFT code (174 atoms): 22 s on one H200.", "the whole cell's rough r²SCAN force constants, by finite differences, in our DFT code, 2 runs (174 atoms): 193 to 197 s each on one H200."]}